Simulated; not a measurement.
{"series": "Reactions of SiH3N(CH3)2 in the gas: exchange at Si–H", "what_changes": "the other molecule", "about": "These values are gathered from the members' own records, and the series may have further members that aren't given here. A pair of members is compared in the methods that have both. The methods disagree on it if two put it in opposite orders, each by more than any stated margin, and it's otherwise too close to tell if one is within that margin. Signs are counted likewise. A percentage is null where the mean size is within the margin. Agreement between methods doesn't show that they're right.", "quantities": [{"quantity": "the reaction's enthalpy at 298 K, in kJ/mol", "methods_and_checks": ["Single points in def2-TZVPD in PySCF, on ωB97X-D3(BJ) structures (or in a few cases ωB97X-V's) that the learned potential OrbMol-v2 proposed, with harmonic thermal terms. Each is one reaction of free molecules in the gas, which was listed by rule, and the pair may react faster in another way. Against measurements on small molecules, ωB97M-V missed three of our five marks. Its reaction enthalpies are off by 7 kJ/mol on average (8%) in 27 cases with no transition metal, which passed, and by 20 (24%) in 14 with one, which missed. Its 16 rates of abstraction are off threefold on average, which passed. Its 12 other rates are off twentyfold, and their changes between like cases by 106%, which missed. The worst are its only two of transition metals: Ti(NMe2)4 with NH3 is ten million times too slow, for no known reason, and Fe(CO)4 with H2, which changes spin, 20,000 times too fast. Its 20 activation energies are off by 7 kJ/mol (42%), which missed. In that order CCSD(T), which lacks that Ti case, is off by 6%, 16%, elevenfold, eightfold and 21%. Four more cases have no calculated rate. Nearly all the rates are of silanes and germanes, and none is of Mo, W, Ru, Rh or Ir, nor of an exchange between centres, a silylation, an addition to an oxo or a transfer of O."], "members": [{"member": "SiH3N(CH3)2 + (CH3)2NNH2 → SiH2(N(CH3)2)(NHN(CH3)2) + H2", "ωB97M-V": -63.3, "PW6B95-D3(BJ)": -61.3, "PBE0-D3(BJ)": -57.9, "r²SCAN-D4": -64.6}, {"member": "SiH3N(CH3)2 + (CH3)3CNH2 → SiH2(N(CH3)2)(NHC(CH3)3) + H2", "ωB97M-V": -61.1, "PW6B95-D3(BJ)": -61.1, "PBE0-D3(BJ)": -56.2, "r²SCAN-D4": -62.1}, {"member": "SiH3N(CH3)2 + Al(C2H5)3 → SiH2(CH2CH3)(N(CH3)2) + AlH(C2H5)2", "ωB97M-V": -11.6, "PW6B95-D3(BJ)": -10.4, "PBE0-D3(BJ)": -11.0, "r²SCAN-D4": -9.9}, {"member": "SiH3N(CH3)2 + Al(CH3)2Cl → SiH2ClN(CH3)2 + AlH(CH3)2", "ωB97M-V": 58.1, "PW6B95-D3(BJ)": 59.0, "PBE0-D3(BJ)": 58.3, "r²SCAN-D4": 60.8}, {"member": "SiH3N(CH3)2 + Al(CH3)3 → SiH2(CH3)(N(CH3)2) + AlH(CH3)2", "ωB97M-V": -3.4, "PW6B95-D3(BJ)": -2.3, "PBE0-D3(BJ)": -3.5, "r²SCAN-D4": -1.9}, {"member": "SiH3N(CH3)2 + Al(N(CH3)2)3 → SiH2(N(CH3)2)2 + AlH(N(CH3)2)2", "note": "Its own record has doubts.", "ωB97M-V": 5.4, "PW6B95-D3(BJ)": 7.1, "PBE0-D3(BJ)": 4.6, "r²SCAN-D4": 8.4}, {"member": "SiH3N(CH3)2 + AlCl3 → SiH2ClN(CH3)2 + AlHCl2", "note": "Its own record has doubts.", "ωB97M-V": 29.9, "PW6B95-D3(BJ)": 31.1, "PBE0-D3(BJ)": 30.3, "r²SCAN-D4": 33.8}, {"member": "SiH3N(CH3)2 + AlI3 → SiH2IN(CH3)2 + AlHI2", "note": "Its own record has doubts.", "ωB97M-V": 37.6, "PW6B95-D3(BJ)": 40.9, "PBE0-D3(BJ)": 38.0, "r²SCAN-D4": 38.1}, {"member": "SiH3N(CH3)2 + BBr3 → SiH2BrN(CH3)2 + BHBr2", "ωB97M-V": -48.9, "PW6B95-D3(BJ)": -47.7, "PBE0-D3(BJ)": -47.1, "r²SCAN-D4": -46.7}, {"member": "SiH3N(CH3)2 + BCl3 → SiH2ClN(CH3)2 + BHCl2", "ωB97M-V": -40.8, "PW6B95-D3(BJ)": -40.3, "PBE0-D3(BJ)": -38.4, "r²SCAN-D4": -38.2}, {"member": "SiH3N(CH3)2 + CH3C(O)OH → SiH2(N(CH3)2)(OC(CH3)(O)) + H2", "ωB97M-V": -101.7, "PW6B95-D3(BJ)": -100.5, "PBE0-D3(BJ)": -92.0, "r²SCAN-D4": -103.2}, {"member": "SiH3N(CH3)2 + CH3CH(CH3)OH → SiH2(N(CH3)2)(OCH(CH3)2) + H2", "ωB97M-V": -107.5, "PW6B95-D3(BJ)": -106.0, "PBE0-D3(BJ)": -99.1, "r²SCAN-D4": -109.7}, {"member": "SiH3N(CH3)2 + CH3CH2OH → SiH2(N(CH3)2)(OCH2CH3) + H2", "ωB97M-V": -106.3, "PW6B95-D3(BJ)": -104.9, "PBE0-D3(BJ)": -98.1, "r²SCAN-D4": -108.9}, {"member": "SiH3N(CH3)2 + CH3OH → SiH2(N(CH3)2)(OCH3) + H2", "ωB97M-V": -104.9, "PW6B95-D3(BJ)": -103.0, "PBE0-D3(BJ)": -96.8, "r²SCAN-D4": -108.2}, {"member": "SiH3N(CH3)2 + CH3SH → SiH2(N(CH3)2)(SCH3) + H2", "ωB97M-V": -56.9, "PW6B95-D3(BJ)": -58.9, "PBE0-D3(BJ)": -60.1, "r²SCAN-D4": -63.8}, {"member": "SiH3N(CH3)2 + Ga(CH3)3 → SiH2(CH3)(N(CH3)2) + GaH(CH3)2", "ωB97M-V": -15.7, "PW6B95-D3(BJ)": -14.0, "PBE0-D3(BJ)": -15.5, "r²SCAN-D4": -15.2}, {"member": "SiH3N(CH3)2 + H2O2 → SiH2(N(CH3)2)(OOH) + H2", "ωB97M-V": -98.7, "PW6B95-D3(BJ)": -96.9, "PBE0-D3(BJ)": -89.2, "r²SCAN-D4": -104.0}, {"member": "SiH3N(CH3)2 + HBr → SiH2BrN(CH3)2 + H2", "ωB97M-V": -98.1, "PW6B95-D3(BJ)": -99.9, "PBE0-D3(BJ)": -99.0, "r²SCAN-D4": -103.7}, {"member": "SiH3N(CH3)2 + HCOOH → SiH2(N(CH3)2)(OCHO) + H2", "ωB97M-V": -101.3, "PW6B95-D3(BJ)": -100.3, "PBE0-D3(BJ)": -91.9, "r²SCAN-D4": -103.0}, {"member": "SiH3N(CH3)2 + HCl → SiH2ClN(CH3)2 + H2", "ωB97M-V": -102.1, "PW6B95-D3(BJ)": -103.4, "PBE0-D3(BJ)": -100.8, "r²SCAN-D4": -107.3}, {"member": "SiH3N(CH3)2 + HI → SiH2IN(CH3)2 + H2", "ωB97M-V": -85.6, "PW6B95-D3(BJ)": -89.3, "PBE0-D3(BJ)": -90.5, "r²SCAN-D4": -93.1}, {"member": "SiH3N(CH3)2 + HN(CH3)2 → SiH2(N(CH3)2)2 + H2", "ωB97M-V": -61.2, "PW6B95-D3(BJ)": -60.3, "PBE0-D3(BJ)": -57.4, "r²SCAN-D4": -63.5}, {"member": "SiH3N(CH3)2 + In(CH3)3 → SiH2(CH3)(N(CH3)2) + InH(CH3)2", "ωB97M-V": -28.8, "PW6B95-D3(BJ)": -26.3, "PBE0-D3(BJ)": -28.8, "r²SCAN-D4": -29.0}, {"member": "SiH3N(CH3)2 + N2H4 → SiH2(N(CH3)2)(NHNH2) + H2", "ωB97M-V": -59.6, "PW6B95-D3(BJ)": -58.4, "PBE0-D3(BJ)": -55.6, "r²SCAN-D4": -63.6}, {"member": "SiH3N(CH3)2 + PH3 → CH3N(CH3)SiH2PH2 + H2", "ωB97M-V": -10.2, "PW6B95-D3(BJ)": -14.1, "PBE0-D3(BJ)": -18.9, "r²SCAN-D4": -20.1}, {"member": "SiH3N(CH3)2 + Si(CH3)3(N(CH3)2) → SiH2(N(CH3)2)2 + SiH(CH3)3", "note": "Its own record has doubts.", "ωB97M-V": -12.6, "PW6B95-D3(BJ)": -15.7, "PBE0-D3(BJ)": -14.8, "r²SCAN-D4": -14.3}, {"member": "SiH3N(CH3)2 + Si2Cl6 → CH3N(CH3)SiH2SiCl3 + SiHCl3", "ωB97M-V": -11.9, "PW6B95-D3(BJ)": -12.3, "PBE0-D3(BJ)": -12.1, "r²SCAN-D4": -11.9}, {"member": "SiH3N(CH3)2 + Si2H6 → CH3N(CH3)SiH2SiH3 + SiH4", "ωB97M-V": 3.3, "PW6B95-D3(BJ)": 3.2, "PBE0-D3(BJ)": 3.4, "r²SCAN-D4": 3.9}, {"member": "SiH3N(CH3)2 + SiCl(CH3)3 → SiH2ClN(CH3)2 + SiH(CH3)3", "ωB97M-V": 1.5, "PW6B95-D3(BJ)": 0.1, "PBE0-D3(BJ)": 0.8, "r²SCAN-D4": 0.8}, {"member": "SiH3N(CH3)2 + SiCl4 → SiH2ClN(CH3)2 + SiHCl3", "ωB97M-V": -26.3, "PW6B95-D3(BJ)": -27.1, "PBE0-D3(BJ)": -27.0, "r²SCAN-D4": -26.4}, {"member": "SiH3N(CH3)2 + SiF4 → SiH2FN(CH3)2 + SiHF3", "ωB97M-V": -15.0, "PW6B95-D3(BJ)": -15.3, "PBE0-D3(BJ)": -13.1, "r²SCAN-D4": -10.5}, {"member": "SiH3N(CH3)2 + SiH2Cl2 → CH3N(CH3)SiH2SiHCl2 + H2", "ωB97M-V": 13.8, "PW6B95-D3(BJ)": 5.3, "PBE0-D3(BJ)": -0.1, "r²SCAN-D4": 3.0}, {"member": "SiH3N(CH3)2 + SiH3N(CH3)2 → SiH2(N(CH3)2)2 + SiH4", "ωB97M-V": -26.3, "PW6B95-D3(BJ)": -26.4, "PBE0-D3(BJ)": -26.3, "r²SCAN-D4": -26.9}, {"member": "SiH3N(CH3)2 + SiH4 → CH3N(CH3)SiH2SiH3 + H2", "ωB97M-V": 21.6, "PW6B95-D3(BJ)": 14.1, "PBE0-D3(BJ)": 8.1, "r²SCAN-D4": 10.5}, {"member": "SiH3N(CH3)2 + SiHCl3 → CH3N(CH3)SiH2SiCl3 + H2", "ωB97M-V": 7.4, "PW6B95-D3(BJ)": -1.6, "PBE0-D3(BJ)": -6.9, "r²SCAN-D4": -3.5}, {"member": "SiH3N(CH3)2 + SnCl4 → SiH2ClN(CH3)2 + SnHCl3", "ωB97M-V": -46.8, "PW6B95-D3(BJ)": -44.0, "PBE0-D3(BJ)": -45.6, "r²SCAN-D4": -44.7}, {"member": "SiH3N(CH3)2 + TiCl4 → SiH2ClN(CH3)2 + TiHCl3", "ωB97M-V": 45.9, "PW6B95-D3(BJ)": 59.9, "PBE0-D3(BJ)": 60.4, "r²SCAN-D4": 71.2}, {"member": "SiH3N(CH3)2 + Zn(C2H5)2 → SiH2(CH2CH3)(N(CH3)2) + ZnH(C2H5)", "ωB97M-V": -33.2, "PW6B95-D3(BJ)": -28.9, "PBE0-D3(BJ)": -30.4, "r²SCAN-D4": -29.7}], "agreement": {"margin": 4.0, "all methods": {"on_each_member's_sign": {"agree": 33, "disagree": 1, "too_close_to_tell": 4}, "on_each_pair's_order": {"agree": 632, "disagree": 6, "too_close_to_tell": 65}}, "PW6B95-D3(BJ) against ωB97M-V": {"on_each_member's_sign": {"agree": 34, "disagree": 0, "too_close_to_tell": 4}, "on_each_pair's_order": {"agree": 640, "disagree": 1, "too_close_to_tell": 62}, "mean_difference": 0.142, "mean_absolute_difference_as_percent_of_the_mean_size": 5.3, "mean_absolute_difference_in_changes_between_members_as_percent_of_their_mean_size": 6.7}, "PBE0-D3(BJ) against ωB97M-V": {"on_each_member's_sign": {"agree": 33, "disagree": 1, "too_close_to_tell": 4}, "on_each_pair's_order": {"agree": 636, "disagree": 4, "too_close_to_tell": 63}, "mean_difference": 0.924, "mean_absolute_difference_as_percent_of_the_mean_size": 9.3, "mean_absolute_difference_in_changes_between_members_as_percent_of_their_mean_size": 12.2}, "r²SCAN-D4 against ωB97M-V": {"on_each_member's_sign": {"agree": 33, "disagree": 0, "too_close_to_tell": 5}, "on_each_pair's_order": {"agree": 641, "disagree": 6, "too_close_to_tell": 56}, "mean_difference": -1.1, "mean_absolute_difference_as_percent_of_the_mean_size": 8.6, "mean_absolute_difference_in_changes_between_members_as_percent_of_their_mean_size": 10.9}}}, {"quantity": "the enthalpy of the fastest path's highest saddle over the free reactants at 298 K, in kJ/mol", "methods_and_checks": ["Single points in def2-TZVPD in PySCF, on ωB97X-D3(BJ) structures (or in a few cases ωB97X-V's) that the learned potential OrbMol-v2 proposed, with harmonic thermal terms. Each is one reaction of free molecules in the gas, which was listed by rule, and the pair may react faster in another way. Against measurements on small molecules, ωB97M-V missed three of our five marks. Its reaction enthalpies are off by 7 kJ/mol on average (8%) in 27 cases with no transition metal, which passed, and by 20 (24%) in 14 with one, which missed. Its 16 rates of abstraction are off threefold on average, which passed. Its 12 other rates are off twentyfold, and their changes between like cases by 106%, which missed. The worst are its only two of transition metals: Ti(NMe2)4 with NH3 is ten million times too slow, for no known reason, and Fe(CO)4 with H2, which changes spin, 20,000 times too fast. Its 20 activation energies are off by 7 kJ/mol (42%), which missed. In that order CCSD(T), which lacks that Ti case, is off by 6%, 16%, elevenfold, eightfold and 21%. Four more cases have no calculated rate. Nearly all the rates are of silanes and germanes, and none is of Mo, W, Ru, Rh or Ir, nor of an exchange between centres, a silylation, an addition to an oxo or a transfer of O."], "members": [{"member": "SiH3N(CH3)2 + (CH3)2NNH2 → SiH2(N(CH3)2)(NHN(CH3)2) + H2", "ωB97M-V": 139.9, "PW6B95-D3(BJ)": 137.9, "PBE0-D3(BJ)": 125.9, "r²SCAN-D4": 123.2}, {"member": "SiH3N(CH3)2 + (CH3)3CNH2 → SiH2(N(CH3)2)(NHC(CH3)3) + H2", "ωB97M-V": 133.2, "PW6B95-D3(BJ)": 130.5, "PBE0-D3(BJ)": 119.3, "r²SCAN-D4": 118.4}, {"member": "SiH3N(CH3)2 + Al(C2H5)3 → SiH2(CH2CH3)(N(CH3)2) + AlH(C2H5)2", "ωB97M-V": 43.5, "PW6B95-D3(BJ)": 29.6, "PBE0-D3(BJ)": 28.0, "r²SCAN-D4": 30.2}, {"member": "SiH3N(CH3)2 + Al(CH3)2Cl → SiH2ClN(CH3)2 + AlH(CH3)2", "ωB97M-V": 39.8, "PW6B95-D3(BJ)": 30.1, "PBE0-D3(BJ)": 28.8, "r²SCAN-D4": 32.2}, {"member": "SiH3N(CH3)2 + Al(CH3)3 → SiH2(CH3)(N(CH3)2) + AlH(CH3)2", "ωB97M-V": 52.6, "PW6B95-D3(BJ)": 41.6, "PBE0-D3(BJ)": 36.9, "r²SCAN-D4": 37.6}, {"member": "SiH3N(CH3)2 + Al(N(CH3)2)3 → SiH2(N(CH3)2)2 + AlH(N(CH3)2)2", "note": "Its own record has doubts.", "ωB97M-V": -7.5, "PW6B95-D3(BJ)": -14.4, "PBE0-D3(BJ)": -13.2, "r²SCAN-D4": -6.6}, {"member": "SiH3N(CH3)2 + AlCl3 → SiH2ClN(CH3)2 + AlHCl2", "note": "Its own record has doubts.", "ωB97M-V": 20.2, "PW6B95-D3(BJ)": 9.8, "PBE0-D3(BJ)": 7.5, "r²SCAN-D4": 11.0}, {"member": "SiH3N(CH3)2 + AlI3 → SiH2IN(CH3)2 + AlHI2", "note": "Its own record has doubts.", "ωB97M-V": 25.7, "PW6B95-D3(BJ)": 15.4, "PBE0-D3(BJ)": 11.3, "r²SCAN-D4": 16.8}, {"member": "SiH3N(CH3)2 + BBr3 → SiH2BrN(CH3)2 + BHBr2", "ωB97M-V": 21.5, "PW6B95-D3(BJ)": 14.7, "PBE0-D3(BJ)": 11.2, "r²SCAN-D4": 20.6}, {"member": "SiH3N(CH3)2 + BCl3 → SiH2ClN(CH3)2 + BHCl2", "ωB97M-V": 39.5, "PW6B95-D3(BJ)": 34.1, "PBE0-D3(BJ)": 28.9, "r²SCAN-D4": 34.7}, {"member": "SiH3N(CH3)2 + CH3C(O)OH → SiH2(N(CH3)2)(OC(CH3)(O)) + H2", "ωB97M-V": 73.5, "PW6B95-D3(BJ)": 69.1, "PBE0-D3(BJ)": 60.7, "r²SCAN-D4": 53.4}, {"member": "SiH3N(CH3)2 + CH3CH(CH3)OH → SiH2(N(CH3)2)(OCH(CH3)2) + H2", "ωB97M-V": 106.5, "PW6B95-D3(BJ)": 106.4, "PBE0-D3(BJ)": 98.6, "r²SCAN-D4": 93.7}, {"member": "SiH3N(CH3)2 + CH3CH2OH → SiH2(N(CH3)2)(OCH2CH3) + H2", "ωB97M-V": 107.1, "PW6B95-D3(BJ)": 106.2, "PBE0-D3(BJ)": 98.9, "r²SCAN-D4": 92.7}, {"member": "SiH3N(CH3)2 + CH3OH → SiH2(N(CH3)2)(OCH3) + H2", "ωB97M-V": 108.4, "PW6B95-D3(BJ)": 108.5, "PBE0-D3(BJ)": 101.0, "r²SCAN-D4": 94.6}, {"member": "SiH3N(CH3)2 + CH3SH → SiH2(N(CH3)2)(SCH3) + H2", "ωB97M-V": 158.7, "PW6B95-D3(BJ)": 147.9, "PBE0-D3(BJ)": 134.3, "r²SCAN-D4": 129.8}, {"member": "SiH3N(CH3)2 + Ga(CH3)3 → SiH2(CH3)(N(CH3)2) + GaH(CH3)2", "ωB97M-V": 75.9, "PW6B95-D3(BJ)": 68.5, "PBE0-D3(BJ)": 61.9, "r²SCAN-D4": 60.0}, {"member": "SiH3N(CH3)2 + H2O2 → SiH2(N(CH3)2)(OOH) + H2", "ωB97M-V": 126.2, "PW6B95-D3(BJ)": 125.3, "PBE0-D3(BJ)": 118.4, "r²SCAN-D4": 105.2}, {"member": "SiH3N(CH3)2 + HBr → SiH2BrN(CH3)2 + H2", "ωB97M-V": 102.6, "PW6B95-D3(BJ)": 92.9, "PBE0-D3(BJ)": 84.6, "r²SCAN-D4": 82.0}, {"member": "SiH3N(CH3)2 + HCOOH → SiH2(N(CH3)2)(OCHO) + H2", "ωB97M-V": 82.7, "PW6B95-D3(BJ)": 78.3, "PBE0-D3(BJ)": 70.4, "r²SCAN-D4": 59.4}, {"member": "SiH3N(CH3)2 + HCl → SiH2ClN(CH3)2 + H2", "ωB97M-V": 111.3, "PW6B95-D3(BJ)": 102.6, "PBE0-D3(BJ)": 94.8, "r²SCAN-D4": 90.2}, {"member": "SiH3N(CH3)2 + HI → SiH2IN(CH3)2 + H2", "ωB97M-V": 106.0, "PW6B95-D3(BJ)": 94.8, "PBE0-D3(BJ)": 85.3, "r²SCAN-D4": 85.0}, {"member": "SiH3N(CH3)2 + HN(CH3)2 → SiH2(N(CH3)2)2 + H2", "ωB97M-V": 118.2, "PW6B95-D3(BJ)": 118.8, "PBE0-D3(BJ)": 105.3, "r²SCAN-D4": 103.0}, {"member": "SiH3N(CH3)2 + In(CH3)3 → SiH2(CH3)(N(CH3)2) + InH(CH3)2", "ωB97M-V": 84.7, "PW6B95-D3(BJ)": 77.7, "PBE0-D3(BJ)": 72.8, "r²SCAN-D4": 72.1}, {"member": "SiH3N(CH3)2 + N2H4 → SiH2(N(CH3)2)(NHNH2) + H2", "ωB97M-V": 131.0, "PW6B95-D3(BJ)": 128.5, "PBE0-D3(BJ)": 116.0, "r²SCAN-D4": 111.8}, {"member": "SiH3N(CH3)2 + PH3 → CH3N(CH3)SiH2PH2 + H2", "ωB97M-V": 217.1, "PW6B95-D3(BJ)": 198.7, "PBE0-D3(BJ)": 183.6, "r²SCAN-D4": 180.3}, {"member": "SiH3N(CH3)2 + Si(CH3)3(N(CH3)2) → SiH2(N(CH3)2)2 + SiH(CH3)3", "note": "Its own record has doubts.", "ωB97M-V": 100.5, "PW6B95-D3(BJ)": 95.2, "PBE0-D3(BJ)": 93.6, "r²SCAN-D4": 97.7}, {"member": "SiH3N(CH3)2 + Si2Cl6 → CH3N(CH3)SiH2SiCl3 + SiHCl3", "ωB97M-V": 200.1, "PW6B95-D3(BJ)": 182.0, "PBE0-D3(BJ)": 181.5, "r²SCAN-D4": 189.7}, {"member": "SiH3N(CH3)2 + Si2H6 → CH3N(CH3)SiH2SiH3 + SiH4", "ωB97M-V": 221.2, "PW6B95-D3(BJ)": 201.4, "PBE0-D3(BJ)": 196.3, "r²SCAN-D4": 199.9}, {"member": "SiH3N(CH3)2 + SiCl(CH3)3 → SiH2ClN(CH3)2 + SiH(CH3)3", "ωB97M-V": 158.2, "PW6B95-D3(BJ)": 147.9, "PBE0-D3(BJ)": 146.2, "r²SCAN-D4": 149.0}, {"member": "SiH3N(CH3)2 + SiCl4 → SiH2ClN(CH3)2 + SiHCl3", "ωB97M-V": 140.3, "PW6B95-D3(BJ)": 126.8, "PBE0-D3(BJ)": 122.7, "r²SCAN-D4": 127.2}, {"member": "SiH3N(CH3)2 + SiF4 → SiH2FN(CH3)2 + SiHF3", "ωB97M-V": 127.5, "PW6B95-D3(BJ)": 120.0, "PBE0-D3(BJ)": 123.9, "r²SCAN-D4": 121.4}, {"member": "SiH3N(CH3)2 + SiH2Cl2 → CH3N(CH3)SiH2SiHCl2 + H2", "ωB97M-V": 223.2, "PW6B95-D3(BJ)": 205.8, "PBE0-D3(BJ)": 189.9, "r²SCAN-D4": 189.7}, {"member": "SiH3N(CH3)2 + SiH3N(CH3)2 → SiH2(N(CH3)2)2 + SiH4", "ωB97M-V": 68.6, "PW6B95-D3(BJ)": 64.8, "PBE0-D3(BJ)": 58.3, "r²SCAN-D4": 61.5}, {"member": "SiH3N(CH3)2 + SiH4 → CH3N(CH3)SiH2SiH3 + H2", "ωB97M-V": 231.8, "PW6B95-D3(BJ)": 214.0, "PBE0-D3(BJ)": 197.6, "r²SCAN-D4": 196.4}, {"member": "SiH3N(CH3)2 + SiHCl3 → CH3N(CH3)SiH2SiCl3 + H2", "ωB97M-V": 216.2, "PW6B95-D3(BJ)": 198.9, "PBE0-D3(BJ)": 183.1, "r²SCAN-D4": 183.7}, {"member": "SiH3N(CH3)2 + SnCl4 → SiH2ClN(CH3)2 + SnHCl3", "ωB97M-V": 88.0, "PW6B95-D3(BJ)": 76.8, "PBE0-D3(BJ)": 71.8, "r²SCAN-D4": 69.4}, {"member": "SiH3N(CH3)2 + TiCl4 → SiH2ClN(CH3)2 + TiHCl3", "ωB97M-V": 44.5, "PW6B95-D3(BJ)": 32.7, "PBE0-D3(BJ)": 37.6, "r²SCAN-D4": 48.5}, {"member": "SiH3N(CH3)2 + Zn(C2H5)2 → SiH2(CH2CH3)(N(CH3)2) + ZnH(C2H5)", "ωB97M-V": 82.7, "PW6B95-D3(BJ)": 76.8, "PBE0-D3(BJ)": 74.4, "r²SCAN-D4": 74.1}], "agreement": {"margin": 4.0, "all methods": {"on_each_member's_sign": {"agree": 38, "disagree": 0}, "on_each_pair's_order": {"agree": 640, "disagree": 13, "too_close_to_tell": 50}}, "PW6B95-D3(BJ) against ωB97M-V": {"on_each_member's_sign": {"agree": 38, "disagree": 0}, "on_each_pair's_order": {"agree": 660, "disagree": 0, "too_close_to_tell": 43}, "mean_difference": -8.54, "mean_absolute_difference_as_percent_of_the_mean_size": 7.9, "mean_absolute_difference_in_changes_between_members_as_percent_of_their_mean_size": 9.3}, "PBE0-D3(BJ) against ωB97M-V": {"on_each_member's_sign": {"agree": 38, "disagree": 0}, "on_each_pair's_order": {"agree": 656, "disagree": 3, "too_close_to_tell": 44}, "mean_difference": -15.1, "mean_absolute_difference_as_percent_of_the_mean_size": 13.9, "mean_absolute_difference_in_changes_between_members_as_percent_of_their_mean_size": 12.0}, "r²SCAN-D4 against ωB97M-V": {"on_each_member's_sign": {"agree": 38, "disagree": 0}, "on_each_pair's_order": {"agree": 653, "disagree": 8, "too_close_to_tell": 42}, "mean_difference": -15.3, "mean_absolute_difference_as_percent_of_the_mean_size": 14.3, "mean_absolute_difference_in_changes_between_members_as_percent_of_their_mean_size": 15.4}}}]}